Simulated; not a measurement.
{"formula": "Mg7Al10", "space_group": "R-3m", "property": "plasma frequency and Fermi velocity", "method": {"name": "r²SCAN", "program": "The DFT code and BoltzTraP2 26.3.1", "known_error": "In our tests on 28 metals, its plasma frequencies missed the measured ones by 13% in the median and were mostly too high, most of all in the magnets Fe and FeSn, at 1.7 and 2.6 times the measured."}, "notes": ["BoltzTraP2 interpolated the bands from 1344 irreducible k-points. The sums over the Fermi surface are at 300 K, without spin–orbit coupling. The plasma frequency is Drude's, unscreened. All electrons are taken to have one mean free path λ, which isn't calculated. Correlations that make electrons heavier are left out."], "values": {"plasma_frequency_eV": 5.18, "rms_fermi_velocity_1e5_m_per_s": 7.49, "resistivity_times_mean_free_path_1e-16_ohm_m2": 14.7, "lowest_plasma_frequency_eV": 4.5, "highest_plasma_frequency_eV": 5.48, "resistivity_times_mean_free_path_along_best_axis_1e-16_ohm_m2": 13.5, "resistivity_times_mean_free_path_along_worst_axis_1e-16_ohm_m2": 17.9}, "structure": {"cell": {"a": 5.29, "c": 42.405}, "sites": [["Mg", "3a", 0, 0, 0], ["Mg", "6c", 0, 0, 0.139], ["Mg", "6c", 0, 0, 0.3753], ["Mg", "6c", 0, 0, 0.4476], ["Al", "6c", 0, 0, 0.2056], ["Al", "6c", 0, 0, 0.311], ["Al", "18h", 0.1643, 0.8357, 0.9251]], "relaxed_in": "r²SCAN", "starting_structure": "a guess, made by putting other elements into another crystal's structure, and relaxing or resizing it with learned potentials"}, "ground_state": {"method": "r²SCAN", "program": "dft", "energy_above_hull_meV_per_atom": 85, "magnetic_order": "none"}, "notes_on_the_results": {"notes": ["The plasma frequency is 5.48 eV in the ab plane and 4.50 along c, with a root mean square of 5.18. On their own k-mesh, these sums have 0.37 states per eV and atom at the Fermi level.", "The resistivity times λ is 13.5 × 10⁻¹⁶ Ω m² in the ab plane and 17.9 along c, with a harmonic mean of 14.7."]}, "run_times": {"this_property": ["r²SCAN single point with band energies, 9 runs (17 atoms, 169 k-points): from 8 s (bands at 42 k-points) to 64 s (bands at 1,344 k-points) on 16 vCPUs (AMD EPYC), summing to 3.4 min.", "BoltzTraP2, band interpolation and Boltzmann transport, 5 runs (17 atoms, 9 bands): from 6 s (42 irreducible k-points) to 23 s (1,344 irreducible k-points) on 4 vCPUs (AMD EPYC), summing to 60 s.", "Together these used 59 vCPU-minutes."]}}